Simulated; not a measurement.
{"material": "amorphous Si₅₉La₄₁ oxynitride with 23% N", "family": "silicate, aluminate and oxynitride glasses", "design": {"Al": 0, "Mg": 0, "Sr": 0, "La": 41, "Y": 0, "Sc": 0, "Ta": 0, "Ti": 0, "nitrogen": 23}, "nominal_atomic_percent": {"Si": 22.61, "La": 15.71, "O": 47.5, "N": 14.19}, "method": "One small cell of this glass, which a learned potential quenched from the melt. r²SCAN in the DFT code relaxed the atoms without spin, in a cell whose volume the potential had set, and HSE06 was run on the result. A gap lies between a cell's highest filled and lowest empty levels at Γ, so tail and defect states count. The formation energy is from the elements' crystals and O₂ and N₂ molecules, with no correction. The quench is many orders of magnitude faster than any real melt's, and the glass has no hydrogen or pores, so a deposited film may be denser or lighter. This composition may crystallise, unmix or lose nitrogen when it is really melted.", "check_against_measurements": "None of these values has been checked against measurements.", "atoms_in_the_cell": {"La": 13, "N": 11, "O": 37, "Si": 17}, "shows_crystalline_order": false, "formation_energy_ev_per_atom": -2.852, "r2scan_gap_ev": 3.617, "hse06_gap_ev": 4.721, "relaxation": {"converged": true, "steps": 8, "energy_change_ev": -0.097, "largest_force_left_ev_per_angstrom": 0.012}, "structure_from_the_learned_potential": {"cubic_cell_side_angstrom": 10.393, "positions_angstrom": {"La": [[7.23, 6.992, 6.289], [1.652, 3.582, 7.576], [2.562, 2.024, 4.405], [5.97, 3.075, 5.152], [10.27, 9.632, 4.013], [4.762, 10.058, 2.296], [4.175, 0.891, 7.815], [6.819, 2.955, 1.417], [5.467, 4.292, 8.592], [0.768, 6.097, 4.952], [7.156, 7.234, 10.188], [9.947, 9.532, 8.347], [3.499, 7.766, 9.177]], "N": [[6.06, 7.664, 4.238], [10.342, 5.196, 2.723], [8.07, 3.677, 3.551], [2.562, 9.019, 0.908], [4.371, 3.823, 0.998], [0.023, 5.284, 10.196], [3.389, 7.102, 5.222], [1.57, 3.358, 1.321], [9.262, 2.807, 0.821], [9.932, 3.257, 5.788], [2.386, 6.073, 1.38]], "O": [[2.637, 4.54, 5.47], [6.539, 0.698, 1.123], [9.611, 3.395, 8.525], [8.794, 6.059, 4.748], [8.389, 1.225, 4.705], [1.092, 7.906, 3.028], [8.514, 8.594, 3.344], [0.692, 0.675, 1.424], [1.11, 7.662, 9.086], [4.591, 2.964, 6.934], [3.77, 7.903, 2.777], [9.048, 7.209, 8.586], [1.06, 8.464, 5.823], [3.068, 2.854, 9.292], [8.508, 9.401, 6.24], [0.469, 5.676, 7.415], [4.585, 5.572, 3.03], [8.674, 1.366, 7.278], [0.016, 2.088, 3.318], [7.444, 3.788, 6.993], [7.697, 6.229, 2.384], [3.437, 5.621, 7.731], [2.845, 9.91, 4.542], [4.863, 6.351, 0.338], [6.101, 6.691, 8.26], [5.196, 9.677, 9.644], [3.394, 9.065, 7.102], [7.848, 9.791, 9.499], [4.691, 1.799, 3.601], [7.645, 4.555, 10.05], [1.502, 0.218, 9.306], [3.154, 1.213, 0.893], [6.258, 0.71, 6.231], [2.224, 1.626, 6.489], [6.455, 8.408, 1.693], [5.286, 5.343, 5.798], [6.154, 1.729, 9.234]], "Si": [[1.932, 0.103, 0.458], [7.836, 0.491, 6.133], [9.21, 4.008, 10.027], [9.22, 2.689, 4.362], [2.7, 8.713, 5.665], [7.196, 7.749, 2.98], [4.063, 5.438, 1.437], [8.743, 5.266, 3.282], [3.718, 5.631, 6.123], [6.513, 0.267, 9.91], [0.224, 2.28, 1.623], [4.561, 6.993, 3.9], [0.931, 5.058, 1.345], [2.304, 7.741, 1.975], [3.064, 2.865, 0.53], [8.867, 3.029, 7.1], [0.098, 6.414, 8.825]]}}, "structure_relaxed_by_dft": {"cubic_cell_side_angstrom": 10.393, "positions_angstrom": {"La": [[7.251, 6.972, 6.325], [1.652, 3.608, 7.633], [2.528, 2.069, 4.457], [5.973, 3.062, 5.14], [10.263, 9.638, 3.972], [4.715, 10.077, 2.389], [4.176, 0.876, 7.818], [6.821, 2.933, 1.403], [5.485, 4.261, 8.608], [0.773, 6.103, 4.927], [7.169, 7.251, 10.195], [9.959, 9.563, 8.363], [3.543, 7.766, 9.161]], "N": [[6.066, 7.645, 4.257], [10.34, 5.185, 2.7], [8.056, 3.675, 3.522], [2.581, 9.025, 0.942], [4.377, 3.819, 0.983], [0.042, 5.283, 10.158], [3.375, 7.092, 5.227], [1.561, 3.349, 1.287], [9.264, 2.782, 0.765], [9.93, 3.245, 5.756], [2.387, 6.068, 1.397]], "O": [[2.633, 4.522, 5.491], [6.491, 0.689, 1.164], [9.622, 3.393, 8.496], [8.807, 6.03, 4.737], [8.369, 1.234, 4.686], [1.085, 7.898, 3.028], [8.5, 8.596, 3.364], [0.689, 0.67, 1.417], [1.119, 7.681, 9.072], [4.588, 2.95, 6.926], [3.772, 7.882, 2.796], [9.051, 7.245, 8.58], [1.043, 8.497, 5.808], [3.102, 2.84, 9.29], [8.511, 9.414, 6.241], [0.448, 5.709, 7.389], [4.603, 5.557, 3.029], [8.655, 1.375, 7.266], [0.002, 2.088, 3.29], [7.451, 3.811, 6.994], [7.707, 6.238, 2.374], [3.421, 5.628, 7.746], [2.858, 9.91, 4.533], [4.872, 6.337, 0.334], [6.09, 6.715, 8.264], [5.219, 9.654, 9.609], [3.374, 9.058, 7.096], [7.862, 9.801, 9.556], [4.659, 1.814, 3.622], [7.666, 4.566, 10.025], [1.543, 0.205, 9.318], [3.165, 1.215, 0.911], [6.261, 0.712, 6.205], [2.191, 1.637, 6.528], [6.445, 8.416, 1.711], [5.274, 5.344, 5.813], [6.171, 1.722, 9.27]], "Si": [[1.952, 0.1, 0.474], [7.835, 0.493, 6.122], [9.219, 4.006, 9.997], [9.205, 2.69, 4.337], [2.686, 8.721, 5.66], [7.181, 7.745, 2.983], [4.07, 5.427, 1.436], [8.744, 5.258, 3.267], [3.709, 5.625, 6.14], [6.506, 0.257, 9.947], [0.218, 2.273, 1.601], [4.564, 6.969, 3.921], [0.933, 5.056, 1.327], [2.315, 7.74, 1.999], [3.074, 2.856, 0.528], [8.869, 3.036, 7.077], [0.103, 6.449, 8.796]]}}, "run_times": ["a learned potential's quench at 7 K/ps in LAMMPS, 4 melts to a run, 4 runs (399 to 402 atoms): 4,103 to 4,413 s each on 4 vCPUs (AMD EPYC).", "a learned potential's quench of 6 small cells in LAMMPS (81 atoms): 210 s on 4 vCPUs (AMD EPYC).", "r²SCAN relaxation, 6 runs (78 to 81 atoms): 58 to 83 s each on 16 vCPUs (Intel Xeon).", "r²SCAN single point, 6 runs (78 to 81 atoms): 7 to 13 s each on 16 vCPUs (Intel Xeon).", "HSE06 single point, 6 runs (78 to 81 atoms): 17 to 31 s each on 16 vCPUs (Intel Xeon)."]}